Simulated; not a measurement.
{"material": "P4mm BaTiO₃(110) on F-43m AlAs(110)", "family": "junctions of semiconductors and insulators", "design": {"substrate": "AlAs", "film": "BaTiO3", "fit": 1}, "method": "One abrupt interface between two stoichiometric slabs in vacuum, at 0 K, with the film strained to the substrate. Indices are on the axes of each space group's standard setting. Each crystal was relaxed beforehand in r²SCAN+rVV10 in VASP. The learned potential PET-MAD ranked its faces and endings, and with D3 chose the arrangement, and but for magnetic metals and some other magnets set the film's thinning and inner displacements and each slab's far face, which DFT holds as they are. r²SCAN+rVV10 in our DFT code (PAW, 480 eV, dipole correction) relaxed up to 6 Å on each side of the interface, and the same atoms of each slab alone, for up to three pairs of endings. The values are those of the pair with the highest work of separation less the cost of its two cuts, which is the potential's less what the bare slabs gain in DFT. Band edges are those of the unstrained bulk crystals in HSE06, plus any spin–orbit shift from r²SCAN in VASP, lined up by the atoms' potentials in each slab's middle, and followed to the interface along any field there.", "check_against_measurements": {"summary": "The valence offsets were compared with published measurements on 103 pairs, whatever face was measured, and the conduction offsets on 40, many of them derived from measured gaps. They were 0.91 and 0.93 eV off (root mean square). Half of the valence offsets were within 0.38 eV, but 19 missed by over 1 eV, and the worst by 3.9 eV. Sorted afterwards, those with a face that is said to be made neutral by a partly filled plane, or with a warning of a field, did no better than predicting no change, and those with a gap of over 6 eV were about 1.2 eV off. The work and the dipole are unchecked. About a fifth of the library was added after this comparison: most of its magnets, ordered alloys and semimetals, every crystal of over 24 atoms, and those with Pr, Nd or a noble gas.", "properties": {"valence offset": {"bar": "missed, with a mean error in a change of 0.92 eV, against a bar of 0.35 and 1.76 for predicting no change", "least_change_taken_as_resolved": "0.95 eV"}, "conduction offset": {"bar": "missed, with a mean error in a change of 0.70 eV, against a bar of 0.35 and 1.42 for predicting no change", "least_change_taken_as_resolved": "0.95 eV"}}}, "known_limit": "Our DFT code often warns that a k-mesh, which is shifted off Γ, lacks the crystal's symmetry. For 107 bulk crystals with that warning, the HSE06 gaps were within 0.1 eV of VASP's. Its effect on the slabs is untested.", "warnings": ["Nothing tests how far the two crystals would react in time, or whether this interface could be grown. Other faces, endings or oxygen contents can give very different values."], "caution": "Some of these results are doubtful; see the notes after them.", "substrate": {"formula": "AlAs", "space_group": "F-43m", "lattice_lengths_A": [5.667, 5.667, 5.667], "face": "(110)", "cells_in_the_ending": 1, "outer_planes_before_relaxing": "AlAs, AlAs at 2.0 Å", "on_the_relaxed_bare_face": "each element's outermost atom lies at a depth of 0.0 Å for As and 0.7 Å for Al", "hse06_gap_eV": 1.98, "r2scan_rvv10_gap_without_spin_orbit_coupling_eV": 1.76, "spin_orbit_coupling_included": true, "bare_ionisation_energy_eV": 5.74, "bare_electron_affinity_eV": 3.77}, "film": {"formula": "BaTiO3", "space_group": "P4mm", "lattice_lengths_A": [3.976, 3.976, 4.038], "face": "(110)", "cells_in_the_ending": 1, "outer_planes_before_relaxing": "O, BaTiO at 1.4 Å, O₂ at 2.8 Å (the cut goes through a plane of O₂, and leaves it partly filled, with O)", "on_the_relaxed_bare_face": "each element's outermost atom lies at a depth of 0.0 Å for O, 1.0 Å for Ba and 1.2 Å for Ti", "note": "The lattice lengths are the unstrained crystal's, and the bare levels the strained film's.", "hse06_gap_eV": 3.28, "r2scan_rvv10_gap_without_spin_orbit_coupling_eV": 2.21, "spin_orbit_coupling_included": true, "bare_ionisation_energy_eV": 6.89, "bare_electron_affinity_eV": 3.6}, "fit": "1 cell of BaTiO₃(110) on 1 of AlAs(110), with [001] along [1-10], in 22.7 Å² and 53 atoms; the film is strained by +0.8% and −0.8% in the plane and +0.1% along its normal", "values": {"valence_offset_eV": -3.21, "conduction_offset_eV": -1.91, "work_of_separation_J_per_m2": 1.64, "shortest_distance_across_A": 1.81, "interface_dipole_eV": -2.07, "alignment": "staggered (type II), with the lower conduction edge in BaTiO₃ and the higher valence edge in AlAs"}, "standard_errors": {"valence_offset_eV": 0.2, "conduction_offset_eV": 0.2, "interface_dipole_eV": 0.2}, "definitions": {"valence_offset_eV": "The film's valence edge less the substrate's.", "conduction_offset_eV": "The film's conduction edge less the substrate's.", "work_of_separation_J_per_m2": "The energy to part the interface into two relaxed slabs, with the film still strained.", "shortest_distance_across_A": "The shortest distance between an atom of the substrate and one of the film.", "interface_dipole_eV": "How far joining raises the film's levels against the substrate's, from where a common vacuum level puts them.", "standard_errors": "Rough allowances for tied endings, a field in a slab, charge in r²SCAN's bands or a semimetal's gap on the k-mesh. They aren't statistical, and leave out the method's own error."}, "search": ["the learned potential PET-MAD, with D3's dispersion, relaxed 32 placings, and has a work of separation of 1.73 J/m² for this one", "AlAs ends, before relaxing and in one cell of its face, in AlAs, AlAs at 2.0 Å", "BaTiO₃ ends, before relaxing and in one cell of its face, in O, BaTiO at 1.4 Å, O₂ at 2.8 Å (the cut goes through a plane of O₂, and leaves it partly filled, with O)"], "other_endings": [], "bonding": "shortest distance across 1.81 Å (O–Al, the film's atom first); contacts within 1.17 times their covalent radii and 0.7 Å of both atoms' shortest: O–Al 4.4 per nm² at 1.81 Å, Ba–As 4.4 per nm² at 3.23 Å", "structure": {"cell_A": [[4.007, 0.0, 0.0], [0.0, 5.667, 0.0], [0.0, 0.0, 50.4]], "symbols": "Al As Al As Al As Al As Al As Al As Al As Al As Al As O Ba Ti O O O Ba Ti O O O Ba Ti O O O Ba Ti O O O Ba Ti O O O Ba Ti O O O Ba Ti O O", "substrate_atoms": 18, "positions_from_the_learned_potential_A": [[4.0, 5.24, 7.26], [2.0, 4.08, 6.59], [2.0, 2.85, 8.71], [4.01, 1.43, 8.82], [0.0, 5.65, 10.82], [2.0, 4.22, 10.78], [2.0, 2.83, 12.81], [0.0, 1.42, 12.81], [0.0, 0.0, 14.81], [2.0, 4.25, 14.81], [2.0, 2.83, 16.81], [0.0, 1.42, 16.81], [4.01, 0.0, 18.84], [2.0, 4.25, 18.79], [2.0, 2.85, 20.83], [4.01, 1.43, 20.81], [4.0, 5.58, 22.76], [2.0, 4.17, 22.81], [3.85, 1.09, 43.81], [1.87, 2.51, 42.77], [3.9, 5.56, 42.56], [1.83, 5.2, 42.64], [3.84, 3.77, 41.3], [3.85, 1.03, 41.15], [1.89, 5.35, 39.79], [3.96, 2.58, 39.83], [1.81, 2.49, 39.84], [3.85, 1.06, 38.41], [3.85, 3.9, 38.41], [1.89, 2.48, 37.0], [3.94, 5.32, 37.0], [1.81, 5.32, 37.0], [3.85, 3.9, 35.59], [3.85, 1.07, 35.59], [1.89, 5.32, 34.18], [3.94, 2.48, 34.18], [1.81, 2.48, 34.18], [3.85, 1.06, 32.78], [3.85, 3.9, 32.77], [1.89, 2.48, 31.37], [3.94, 5.32, 31.37], [1.81, 5.32, 31.37], [3.87, 3.88, 29.89], [3.87, 1.04, 29.94], [1.84, 5.3, 28.6], [3.78, 2.51, 28.54], [1.94, 2.45, 28.51], [3.9, 0.99, 27.15], [3.93, 3.72, 26.99], [1.85, 2.36, 25.51], [3.77, 5.35, 25.91], [1.95, 5.2, 25.89], [3.95, 0.73, 24.37]], "relaxed_positions_A": [[4.0, 5.24, 7.26], [2.0, 4.08, 6.59], [2.0, 2.85, 8.71], [4.01, 1.43, 8.82], [0.0, 5.65, 10.82], [2.0, 4.22, 10.78], [2.0, 2.83, 12.81], [0.0, 1.42, 12.81], [0.0, 0.0, 14.81], [2.0, 4.25, 14.81], [2.0, 2.83, 16.81], [0.0, 1.42, 16.81], [4.01, 0.01, 18.83], [2.01, 4.26, 18.8], [2.01, 2.86, 20.83], [4.02, 1.44, 20.83], [4.01, 5.61, 22.77], [2.02, 4.2, 22.84], [3.85, 1.08, 43.81], [1.87, 2.5, 42.77], [3.89, 5.55, 42.55], [1.83, 5.19, 42.63], [3.83, 3.76, 41.29], [3.84, 1.02, 41.15], [1.88, 5.34, 39.78], [3.95, 2.57, 39.83], [1.8, 2.49, 39.83], [3.84, 1.06, 38.4], [3.84, 3.89, 38.4], [1.88, 2.48, 36.99], [3.94, 5.31, 36.99], [1.8, 5.31, 36.99], [3.84, 3.89, 35.59], [3.84, 1.06, 35.58], [1.88, 5.31, 34.18], [3.94, 2.48, 34.18], [1.8, 2.48, 34.18], [3.84, 1.06, 32.77], [3.84, 3.89, 32.77], [1.88, 2.48, 31.36], [3.94, 5.31, 31.36], [1.8, 5.31, 31.36], [3.86, 3.87, 29.91], [3.86, 1.03, 29.95], [1.84, 5.3, 28.59], [3.77, 2.5, 28.54], [1.92, 2.45, 28.53], [3.89, 0.99, 27.17], [3.92, 3.71, 27.02], [1.84, 2.36, 25.5], [3.76, 5.36, 25.9], [1.94, 5.21, 25.91], [3.94, 0.77, 24.39]], "largest_force_eV_per_A": 0.029}, "notes_on_the_results": {"warnings": ["The slab of BaTiO₃ carries a field, by which its levels are put 0.15 eV lower at the interface than in its middle. The values are less sure for that.", "BaTiO₃'s bare levels, and so the dipole, are those of its partly filled plane, and may be far from a real surface's. So may the line-up, where the crystals hardly bond.", "In r²SCAN's narrower gaps the two crystals' bands overlap, so charge that passes between them may make the offsets too small."]}, "run_times": ["structure search with the learned potential PET-MAD and D3 (53 atoms): 108 s on 16 vCPUs (AMD EPYC).", "r²SCAN+rVV10 potentials and edges of a bulk crystal in our DFT code, 2 runs (2 to 5 atoms): 4 to 7 s each on 16 vCPUs (AMD EPYC, Intel Xeon).", "HSE06 band edges of a bulk crystal in our DFT code, 2 runs (2 to 5 atoms): 6 to 14 s each on 16 vCPUs (AMD EPYC, Intel Xeon).", "r²SCAN+rVV10 relaxation of a slab in our DFT code, 3 runs (18 to 53 atoms): 17 to 104 s each on 16 vCPUs (AMD EPYC, Intel Xeon).", "r²SCAN+rVV10 single point of a slab in our DFT code, 3 runs (18 to 53 atoms): 8 to 62 s each on 16 vCPUs (AMD EPYC, Intel Xeon)."]}